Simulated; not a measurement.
{"reaction": "Ru(CH2CHCH2)2(cod) + SiH3N(CH3)2 → Ru(CH2CHCH2)(N(CH3)2)(cod) + SiH3CH2CHCH2", "what": "Exchange of ligands in the gas: CH2CHCH2 on Ru changes places with N(CH3)2 on the Si of SiH3N(CH3)2.", "abbreviations": {"cod": "1,5-cyclooctadiene, C8H12", "CH2CHCH2": "allyl"}, "about": "One reaction of two uncharged molecules in the gas. The first is a precursor for atomic layer or chemical vapour deposition, a fragment of one or the product of its earlier exchanges, and the other a co-reactant, etchant, by-product or radical that it may meet. Such reactions run where doses overlap, and are only analogues of those on a surface. The reaction was listed by rule, so the same pair may react faster in another way, and its molecules may never have been made. Each is taken as a monomer, though some, such as BH3 and many of Al's, dimerise. Formulas show which atoms are joined, and no multiple bonds.", "method": {"program": "PySCF 2.15.1, in Gaussian basis sets with density fitting. Elements beyond Kr have scalar-relativistic core potentials, and lighter ones no relativity.", "search": "The learned potential OrbMol-v2 searched each molecule's shapes, conformers and spins. It sought the path from random guesses with the bonds half made, and by drawing the free molecules together, and followed each saddle down on both sides. Isomers of one complex are taken to interconvert freely.", "structures": "The lowest few forms of each molecule and the lowest path's saddles were relaxed in ωB97X-D3(BJ), in def2-TZVP with def2-SVP on C and H. So were that path's intermediates, and the reactants' complex and the deepest one where the potential binds them by over 34 kJ/mol, in one whole spin. That functional also gave the harmonic vibrations (by finite differences), the dipoles, the Mayer bond orders and the Hirshfeld charges, whose free atoms are spherical, spin-restricted Hartree–Fock ones.", "energies": "Single points on those structures in def2-TZVPD, with no counterpoise correction. ωB97M-V is the main method, and each molecule has the spin that is lowest in it. Open shells are unrestricted, and so is a singlet saddle, pair's complex or molecule with a partly filled d shell, where ωB97X-D3(BJ) finds that lower. Those states were tested for stability only in that functional, from which the others start. The d⁰ molecules of Cr, Ru and Os were tested too, unless a doubt says otherwise, but are taken as open shells only where all four functionals prefer that by 8 kJ/mol or more, since exact exchange favours it. Other singlet molecules are restricted and untested. r²SCAN has no exact exchange, and usually puts barriers too low. Spin–orbit coupling is left out, but for the levels of free O, OH and halogen atoms, which are from separate first-order PBE0 runs in our DFT code.", "thermal_terms": "Ideal gases at 1 bar, of rigid rotors with unscaled harmonic vibrations, each in one conformer. The entropy of modes under about 100 cm⁻¹ is damped by Grimme's formula. All the methods share these terms.", "rates": "Transition-state theory from the free reactants over each saddle, with Eckart's tunnelling. That is in series with their meeting, as hard spheres 5 Å across, and with the products' parting, by detailed balance with such a meeting (or for a single product, with its falling apart at kT/h). They're forward rates, in the limit of high pressure, with any complex in a steady state. An error of 10 kJ/mol changes one eightfold at 300 °C. The shared entropies' error can be tenfold too, and isn't in the spread."}, "known_errors": ["Against measurements on small molecules, ωB97M-V missed three of our five marks. Its reaction enthalpies are off by 7 kJ/mol on average (8%) in 27 cases with no transition metal, which passed, and by 20 (24%) in 14 with one, which missed. Its 16 rates of abstraction are off threefold on average, which passed. Its 12 other rates are off twentyfold, and their changes between like cases by 106%, which missed. The worst are its only two of transition metals: Ti(NMe2)4 with NH3 is ten million times too slow, for no known reason, and Fe(CO)4 with H2, which changes spin, 20,000 times too fast. Its 20 activation energies are off by 7 kJ/mol (42%), which missed. In that order CCSD(T), which lacks that Ti case, is off by 6%, 16%, elevenfold, eightfold and 21%. Four more cases have no calculated rate. Nearly all the rates are of silanes and germanes, and none is of Mo, W, Ru, Rh or Ir, nor of an exchange between centres, a silylation, an addition to an oxo or a transfer of O.", "In 47 random cases with a rate, most of them small, a separate search from other random starts gave one over ten times higher in 1 (2%), by 300,000 times, and over ten times lower in 2.", "DFT refines only the potential's lowest saddle for a stage, unless that fails. "], "molecules": {"Ru(CH2CHCH2)2(cod)": {"spin": "singlet", "reacting_bonds": ["Ru–C 2.17 Å, order 0.49; summed over that group's 3 donor atoms, 1.85"], "charges_e": ["Ru +0.40"], "dipole_D": 0.11, "symmetry_number": 2}, "SiH3N(CH3)2": {"spin": "singlet", "reacting_bonds": ["Si–N 1.72 Å, order 1.11"], "charges_e": ["Si +0.34"], "dipole_D": 1.06, "symmetry_number": 1}, "Ru(CH2CHCH2)(N(CH3)2)(cod)": {"spin": "singlet", "reacting_bonds": ["Ru–N 2.08 Å, order 0.69"], "charges_e": ["Ru +0.41"], "dipole_D": 1.39, "symmetry_number": 1}, "SiH3CH2CHCH2": {"spin": "singlet", "reacting_bonds": ["Si–C 1.88 Å, order 1.03"], "charges_e": ["Si +0.31"], "dipole_D": 0.57, "symmetry_number": 1}}, "reaction_enthalpy_at_298_K_kJ_mol": {"ωB97M-V": 145.0, "PW6B95-D3(BJ)": 144.3, "PBE0-D3(BJ)": 139.3, "r²SCAN-D4": 137.0, "range": "8.0 kJ/mol, 6% of their mean size", "signs": "agree"}, "of_which_zero_point_kJ_mol": -10.0, "reaction_entropy_at_298_K_J_mol_K": 23.9, "ωB97M-V_reaction_free_energy_at_1_bar_kJ_mol": {"100 °C": 136.3, "200 °C": 134.3, "300 °C": 132.4, "400 °C": 130.4}, "paths": [{"whole_spin": "singlet", "tries": 232, "path": "The lowest found. A lower one may exist.", "stages": [{"saddle_between": "the reactants' complex and an intermediate with both the old and the new bonds, by descents in DFT", "imaginary_mode_cm-1": "169i", "enthalpy_over_the_free_reactants_at_298_K_kJ_mol": {"ωB97M-V": 176.4, "PW6B95-D3(BJ)": 172.7, "PBE0-D3(BJ)": 179.0, "r²SCAN-D4": 184.4, "range": "11.7 kJ/mol, 7% of their mean size", "signs": "agree"}, "of_which_zero_point_kJ_mol": 8.4, "entropy_at_298_K_J_mol_K": -214.4, "parting": ["Ru–C 2.48 Å, order 0.26; summed over that group's 3 donor atoms, 0.29", "Si–N 1.91 Å, order 0.64"], "forming": ["Ru–N 2.20 Å, order 0.35", "Si–C 2.07 Å, order 0.71"], "charge_on_the_first_reactants_atoms_e": 0.17, "structure_Å": "Ru 0.00 0.00 0.00; C 1.33 1.86 0.98; H 0.39 1.29 1.30; H 1.97 1.66 1.85; C 0.89 3.28 0.98; H -0.08 3.49 0.51; C 1.58 4.32 1.46; H 1.20 5.34 1.38; H 2.55 4.18 1.94; C 1.30 -1.34 1.27; H 2.17 -0.88 1.73; H 0.60 -1.83 1.95; C 1.39 -1.68 -0.08; H 2.32 -1.44 -0.59; C 0.21 -1.98 -0.83; H -0.53 -2.68 -0.43; H 0.32 -2.07 -1.92; C -1.29 0.04 1.81; H -0.64 -0.12 2.68; C -1.63 -1.08 1.06; H -1.21 -2.03 1.40; C -2.90 -1.23 0.23; H -3.70 -0.64 0.70; H -3.23 -2.28 0.29; C -2.70 -0.83 -1.23; H -3.65 -0.47 -1.67; H -2.41 -1.72 -1.82; C -1.63 0.22 -1.40; H -1.19 0.26 -2.40; C -1.55 1.39 -0.62; H -1.09 2.25 -1.09; C -2.56 1.76 0.46; H -3.55 1.34 0.22; H -2.70 2.85 0.46; C -2.10 1.32 1.86; H -1.47 2.11 2.30; H -2.96 1.18 2.54; C 1.72 -0.03 -2.68; H 0.84 -0.27 -3.30; H 2.46 0.49 -3.31; H 2.18 -0.97 -2.36; N 1.33 0.83 -1.55; C 0.93 2.11 -2.18; H 1.77 2.47 -2.80; H 0.06 1.99 -2.84; H 0.73 2.87 -1.42; Si 2.77 1.40 -0.44; H 3.64 1.34 -1.70; H 3.38 0.26 0.31; H 3.41 2.70 0.02"}]}], "rates": {"°C": [100, 200, 300, 400], "log10_rate_constant_cm3_per_molecule_and_s": {"ωB97M-V": [-42.3, -37.0, -33.4, -30.9], "PW6B95-D3(BJ)": [-41.8, -36.5, -33.1, -30.6], "PBE0-D3(BJ)": [-42.7, -37.2, -33.6, -31.1], "r²SCAN-D4": [-43.4, -37.8, -34.1, -31.5], "range": [1.6, 1.3, 1.0, 0.9]}, "ωB97M-V_log10_chance_per_collision": [-32.8, -27.5, -24.0, -21.5], "ωB97M-V_limited_at_300_°C_by": "a saddle", "ωB97M-V_tunnelling_factor_at_the_highest_saddle": [1.0, 1.0, 1.0, 1.0]}, "doubts": ["Some of these results are doubtful; see the notes after them."], "notes_on_the_results": {"doubts": ["In DFT the singlet path stops at an intermediate, and the rest of the way wasn't followed, so a higher saddle may have been missed."]}, "run_times": ["search over shapes, conformers and spins, with the learned potential OrbMol-v2, 2 runs (37 to 38 atoms): 225 to 305 s each on 16 vCPUs (AMD EPYC).", "ωB97X-D3(BJ) relaxations and vibrations, and single points in four functionals, in PySCF, 2 runs (37 to 38 atoms): 7,292 to 8,544 s each on 16 vCPUs (AMD EPYC).", "search over shapes, conformers and spins, with the learned potential OrbMol-v2, 2 runs (12 to 13 atoms): 20 s each on 4 vCPUs (AMD EPYC, Intel Xeon).", "ωB97X-D3(BJ) relaxations and vibrations, and single points in four functionals, in PySCF, 2 runs (12 to 13 atoms): 223 to 245 s each on 4 vCPUs (AMD EPYC, Intel Xeon).", "search for a reaction's path, with the learned potential OrbMol-v2 (50 atoms): 8,879 s on 16 vCPUs (AMD EPYC).", "ωB97X-D3(BJ) saddle search and vibrations, and single points in four functionals, in PySCF (50 atoms): 45,714 s on 32 vCPUs (Intel Xeon).", "search for a reaction's path, with the learned potential OrbMol-v2 (50 atoms): 6,529 s on 32 vCPUs (AMD EPYC)."]}